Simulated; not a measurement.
{"property": "segregation of a dopant, solute or vacancy to a planar fault", "host": "InAs", "host_structure": "zinc-blende", "fault": "antiphase boundary on (1 1 0)", "guest": "O on a site of As, at a charge of +1", "series": ["Guests on sites of As at the antiphase boundary on (1 1 0) in zinc-blende InAs"], "definition": "A segregation energy is that of the cell with the guest at a site, less that with it at the reference, 7.6 Å from the fault's middle. A negative one means that the fault binds the guest. The two elements change places across the boundary, so that as built like atoms bond, as many of each. As the clean fault relaxed, its two sides moved 0.6 Å sideways from the ideal structure's. The cell has a uniform background of opposite charge, and no free carriers. The record is for this charge alone, which needn't be the stable one.", "method": "r²SCAN, with plane waves and PAW, in a fixed periodic cell of 128 sites, in which the faults lie 17 Å apart and the guest 10.6 Å from its images. The learned potential PET-MAD, which knows no charge, relaxed 16 starts, with the guest or its neighbours pushed off each site. r²SCAN relaxed every atom, from each ideal site and from a form off it, shaken and without symmetry. The plane waves faded out smoothly about a cutoff of 540 eV, with Gaussian smearing of 0.01 eV, and energies are taken to zero width. The k-mesh was 2×2×1, shifted off Γ. The DFT code's search for lower electronic states ran on each final structure, and included magnetic ones. HSE06 and PBEsol repeated the main sites as single points on r²SCAN's structures, at 510 and 510 eV. The structures were scaled by 0.996 for PBEsol, which brings the pure host to that functional's own volume. There is no spin–orbit coupling, and no vibration or temperature. Neighbours are listed out to 3.23 Å, or to 1.22 times the nearest one's distance if that is more.", "known_errors": "No segregation energy has been checked against a measurement. Wider or longer cells moved ten guests' energies by 0.003 eV (3%) on average, and at most by 0.019. A search with about three times the starts, and harder shakes, changed one of 32 cases drawn at random by over 0.01 eV: an interstitial H, by 0.08. None of those guests had a lone pair.", "doubts": ["Some of these results are doubtful; see the notes after them."], "segregation_energy_on_the_site_nearest_the_fault's_middle_eV": {"r2SCAN": 0.14, "HSE06": 0.368, "PBEsol": 0.156}, "agreement": "The methods agree on the sign. They span 0.228, or 103% of their mean size.", "lowest_site_near_the_fault": {"height_ang": -3.3, "segregation_energy_eV": {"r2SCAN": -0.265, "HSE06": -0.273, "PBEsol": -0.243}}, "sites": [{"height_ang": -1.09, "segregation_energy_eV": {"r2SCAN": 0.14, "HSE06": 0.368, "PBEsol": 0.156}, "r2SCAN": {"without_the_guest": {"neighbours_ang": "1 As at 2.455, 2 In at 2.674, 1 In at 2.696", "bader_charge_e": -0.57}, "neighbours_ang": "1 In at 2.123, 2 In at 2.154, 1 As at 3.178", "move_off_the_site_ang": 0.94, "bader_charge_e": -1.25, "gap_on_a_mesh_that_misses_the_band_edges_eV": 0.0}}, {"height_ang": -3.3, "segregation_energy_eV": {"r2SCAN": -0.265, "HSE06": -0.273, "PBEsol": -0.243}, "r2SCAN": {"without_the_guest": {"neighbours_ang": "1 In at 2.636, 3 In at 2.642", "bader_charge_e": -0.85}, "neighbours_ang": "1 In at 2.297, 3 In at 2.348", "move_off_the_site_ang": 0.04, "bader_charge_e": -1.26, "gap_on_a_mesh_that_misses_the_band_edges_eV": 0.49}}, {"height_ang": -5.38, "segregation_energy_eV": {"r2SCAN": 0.043}, "r2SCAN": {"without_the_guest": {"neighbours_ang": "2 In at 2.645, 1 In at 2.651, 1 In at 2.658", "bader_charge_e": -0.84}, "neighbours_ang": "1 In at 2.339, 2 In at 2.354, 1 In at 2.367", "move_off_the_site_ang": 0.06, "bader_charge_e": -1.25, "gap_on_a_mesh_that_misses_the_band_edges_eV": 0.44}}, {"height_ang": -7.61, "role": "the reference", "stands_at_eV": 0.0, "r2SCAN": {"without_the_guest": {"neighbours_ang": "1 In at 2.640, 3 In at 2.647", "bader_charge_e": -0.84}, "neighbours_ang": "1 In at 2.335, 1 In at 2.346, 2 In at 2.367", "move_off_the_site_ang": 0.03, "bader_charge_e": -1.25, "gap_on_a_mesh_that_misses_the_band_edges_eV": 0.46}}], "clean_fault_r2SCAN": {"energy_mJ_per_m2": 436, "expansion_along_the_normal_ang": 0.04, "volume_for_each_site_ang3": 28.57}, "perfect_crystal_r2SCAN": {"space_group": "F-43m (216)", "unstrained_cell_to_which_the_indices_refer": {"a_ang": 6.109, "b_ang": 6.109, "c_ang": 6.109, "alpha": 90.0, "beta": 90.0, "gamma": 90.0}, "bulk_modulus_at_fixed_shape_and_sites_GPa": 57, "unstrained_gap_eV": 0.09}, "structures_r2SCAN": {"about": "The atoms are those nearest the guest, in Å from it, with z along the fault's normal.", "cell_ang": [[8.64, -6.109, 0.0], [8.64, 6.109, 0.0], [0.0, 0.0, 34.639]], "at_a_height_of_-1.09_ang": ["O 0.000 0.000 0.000", "In -0.001 1.704 -1.266", "In -1.751 -0.939 0.832", "In 1.751 -0.942 0.829", "As -0.003 1.331 2.886", "As -0.001 0.356 -3.528", "As -2.158 -2.588 -1.280", "As 2.156 -2.589 -1.282", "As -2.106 3.375 -1.247", "As 2.105 3.375 -1.247", "In -2.164 -1.160 -3.498", "In 2.163 -1.159 -3.499", "As 4.201 0.357 0.901", "In -0.001 -4.111 -1.303", "As -4.203 0.357 0.902", "In 2.059 -2.826 2.924", "In -2.062 -2.827 2.924", "In 2.007 3.022 3.068", "In -2.011 3.023 3.070"], "at_the_reference": ["O 0.000 0.000 0.000", "In 0.000 1.350 1.905", "In -0.001 1.353 -1.917", "In 1.936 -1.359 0.047", "In -1.938 -1.360 0.047", "As 0.001 -0.020 4.175", "As -2.126 2.973 -2.035", "As 2.124 2.973 -2.035", "As 2.097 -2.984 -2.060", "As -2.098 -2.985 -2.060", "As 0.000 -0.018 -4.204", "As 2.099 -2.978 2.166", "As -2.099 -2.978 2.166", "As -2.119 2.977 2.156", "As 2.119 2.977 2.156", "As 4.245 0.008 -0.014", "As -4.246 0.008 -0.014"]}, "notes_on_the_results": {"doubts": ["In HSE06 the DFT code warned of uneven_filling.", "The two farthest sites differ by 0.043 eV, or 16% of the largest energy near the fault, so the reference is that uncertain.", "At some sites the cell has almost no gap, so a level is partly filled, and the guest needn't have the cell's charge.", "The guest made whole atomic planes slide, by up to 0.26 Å, which a lone guest couldn't do, so its energy there may be too low."]}, "run_times": ["r²SCAN relaxation of the perfect crystal, in the DFT code (2 atoms): 10 s on 8 vCPUs (AMD EPYC).", "a search of a boundary's structures on the learned potential PET-MAD (32 atoms): 30 s on 16 vCPUs (AMD EPYC).", "r²SCAN relaxation of a fault, with single points of it and of the perfect crystal, in the DFT code (32 atoms): 606 s on 16 vCPUs (AMD EPYC 9755).", "a search of a guest's sites and forms on the learned potential PET-MAD (128 atoms): 42 s on 16 vCPUs (Intel Xeon).", "r²SCAN runs of the wide cell without a guest, in the DFT code, 2 runs (128 atoms): 85 to 507 s each on 16 vCPUs (Intel Xeon).", "r²SCAN relaxation and single point of a guest at one site, in the DFT code, 8 runs (128 atoms): 483 to 2,138 s each on 16 vCPUs (AMD EPYC, AMD EPYC 9755, Intel Xeon).", "HSE06 single points on r²SCAN's structures, in the DFT code (128 atoms): 5,061 s on 32 vCPUs (AMD EPYC 9755).", "PBEsol search for the perfect crystal's volume, in the DFT code (2 atoms): 4 s on 8 vCPUs (AMD EPYC).", "PBEsol single points on r²SCAN's structures, in the DFT code, 3 runs (128 atoms): 428 to 1,461 s each on 16 vCPUs (AMD EPYC 9755)."]}